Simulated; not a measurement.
{"property": "cleavage with guests", "host": "Ir", "host_structure": "fcc", "plane": "(1 1 1)", "guest": "O between sites", "coverage": "3.91 per nm², which is 1 in 4 of the plane's own cells", "series": ["The cleavage of fcc Ir on (1 1 1), with guests between sites, 1 in 4 cells", "The cleavage of fcc Ir on (1 1 1), with O between sites"], "definition": "The guests lie in an ordered sheet at the cut. The work of separation is the energy to part the crystal at a cut, per unit area, and so is the sum of the two new faces' energies. The rigid one moves the two sides apart with no atom relaxed, and the traction is its slope with the opening. The relaxed work's change for each guest is the guest's energy on the new face less that in the crystal, which is the segregation energy in Rice and Wang's theory of embrittlement. A negative one weakens the crystal. The number of guests is fixed, as in a fast fracture, and every cell is neutral. The relaxed work takes them from their lowest form in the crystal to their lowest on a face, and the rigid one parts the crystal as it has relaxed around them. The rigid values are those of one cut. The cut one layer further along, or one that leaves the guests on the other half, can be weaker. Other defects of the same atoms in the crystal, such as a guest on a host atom's site, with that atom pushed out, weren't searched, and may be lower. The z axis is the plane's normal, so a slab's upper face is (1 1 1).", "method": "r²SCAN in VASP 6.6.1 (a patched build), on 28 sites that are 15.5 Å thick, in a cell of 5.44 × 5.44 Å at 60°, with about 12.5 Å of vacuum once they're apart. The learned potential PET-MAD ranked the plane's cuts, of which r²SCAN's lowest was taken, and searched the clean faces for a reconstruction in this cell. It then relaxed the guest from a grid over the faces and from just under them, and from the crystal's empty spheres near the cut, in 142 relaxations. r²SCAN relaxed the lowest forms, and every value and structure here is DFT's. In the crystal the plane's lattice and the cell's lean were held, and its height relaxed on the coarser mesh, so the traction at no opening isn't quite zero. The guest was given no moment of its own in its relaxations. In the guest's relaxations, the host's own atoms were given moments only on a face whose clean form has some. Proposed forms in which a layer peels off, or a whole dense plane of a clean face slides onto other sites, were left out, since in a metastable crystal they begin another phase. The slab's middle, with 4 of its atoms, was held as in the crystal. The rest was relaxed on 25 k-points, and the energy is on 75 k-points, with Methfessel–Paxton smearing of 0.16 eV and, where its faces differ, a dipole correction. A relaxation had that only if the slab has a gap and its two vacuum levels differ by over 1 eV. The closed cell has the same points in the plane, and its cut was opened by lengthening its third vector, with fewer points along that as it opens, which can move the curve's tail by up to 3% of the work. All values are from plane waves to 600 eV and the PAW datasets Ir_sv_GW and O_GW_new. Stresses were corrected for the basis's Pulay stress. Moments, parallel on each face, were tried on any d elements among the atoms that lose bonds. A magnetic state is given if it's over 4 meV lower, so where moments are just setting in, a traction can be too high by a few per cent of the peak. PBEsol, RPBE and r²SCAN+rVV10 repeated the key energies, and the traction at r²SCAN's peak, as single points on its structures, strained to their own lattices, but for r²SCAN+rVV10, which is on r²SCAN's. The other functionals had the starting moments of r²SCAN's magnetic states, and tried no others. Bader's charges are from critic2. Neighbours are listed out to 3.32 Å, or to 1.22 times the nearest one's distance if that is more, and gaps are those on the k-mesh. There is no spin–orbit coupling, zero-point motion or temperature.", "known_errors": "Values of this sort haven't been checked against measurements. In a few tests, a finer k-mesh, a thicker slab or single points in a second code, our DFT code, moved a guest's change in the relaxed work by about 0.01 eV, or under 1% of its cell's work. A harder search of 9 random cases moved none by over 0.01 eV. Those forms are included, but a face, or a guest on a site, may have a lower one too. The changes in the rigid work and the traction depend far more on the guest's form, and on how it lies to the cut: with N in AlN, two equally low forms give the first as 0.0 and −1.0 eV. ", "change_in_the_relaxed_work_eV_per_guest": {"r2SCAN": -4.09, "PBEsol": -4.35, "RPBE": -4.14, "r2SCAN+rVV10": -4.14}, "agreement_on_that_change": "The methods agree on the sign. They span 0.26 eV, or 6% of their mean size.", "change_in_the_relaxed_work_percent": {"r2SCAN": -50.9, "PBEsol": -51.6, "RPBE": -61.2, "r2SCAN+rVV10": -44.0}, "change_in_the_rigid_work_eV_per_guest": {"r2SCAN": -2.84, "PBEsol": -2.96, "RPBE": -2.9, "r2SCAN+rVV10": -2.88}, "change_in_the_peak_traction_percent": {"r2SCAN": -29.8, "PBEsol": -29.1, "RPBE": -34.0, "r2SCAN+rVV10": -27.8}, "agreement_on_the_traction's_change": "The methods agree on the sign. They span 6.2 percentage points, or 21% of their mean size.", "relaxed_work_of_separation_J_per_m2": {"with_guests": {"r2SCAN": 2.48, "PBEsol": 2.58, "RPBE": 1.612, "r2SCAN+rVV10": 3.3}, "clean": {"r2SCAN": 5.04, "PBEsol": 5.33, "RPBE": 4.15, "r2SCAN+rVV10": 5.9}}, "peak_traction_GPa": {"with_guests": {"r2SCAN": 29.8, "PBEsol": 31.7, "RPBE": 24.6, "r2SCAN+rVV10": 32.6}, "clean": {"r2SCAN": 42.5, "PBEsol": 44.7, "RPBE": 37.3, "r2SCAN+rVV10": 45.1}}, "cut": {"bonds_broken_in_the_cell": "12 Ir–Ir of 2.72 Å", "outermost_atoms": "4 Ir on both faces", "gap_between_its_atomic_planes_ang": 2.22}, "perfect_crystal_r2SCAN": {"space_group": "Fm-3m (225)", "conventional_cell_to_which_the_indices_refer": {"a_ang": 3.843}, "atoms": [{"element": "Ir", "neighbours_ang": "12 Ir at 2.718", "bader_charge_e": 0.0}]}, "guest_in_the_crystal_r2SCAN": {"distance_from_the_cut's_middle_ang": 0.37, "neighbours_ang": "4 Ir at 1.924, 6 Ir at 3.153, 3 Ir at 3.216", "bader_charge_e": -0.95, "expansion_along_the_normal_ang": 0.34, "starts_on_the_coarser_mesh": [{"start": "one of the search's", "ended": "as the one given"}, {"start": "a shake of the best", "energy_eV": 0.0}], "structure": {"cell_ang": [[5.435, 0.0, 0.0], [2.718, 4.707, 0.0], [-2.718, -1.569, 15.875]], "atoms_ang": ["Ir 1.337 0.793 1.170", "Ir 2.700 1.544 3.517", "Ir 4.064 2.357 5.698", "Ir 5.418 3.136 7.942", "Ir 6.781 3.927 10.154", "Ir 8.136 4.710 12.396", "Ir 9.622 5.425 14.581", "Ir 2.700 3.144 1.502", "Ir 4.086 3.945 3.517", "Ir 5.418 4.714 5.750", "Ir 6.784 5.502 7.942", "Ir 8.136 6.283 10.180", "Ir 9.498 7.069 12.396", "Ir 10.853 7.852 14.743", "Ir 4.063 0.793 1.170", "Ir 5.418 1.575 3.409", "Ir 6.772 2.357 5.698", "Ir 8.136 3.144 7.925", "Ir 9.490 3.927 10.154", "Ir 10.853 4.714 12.317", "Ir 12.085 5.425 14.581", "Ir 5.418 3.140 1.170", "Ir 6.750 3.945 3.517", "Ir 8.136 4.719 5.698", "Ir 9.488 5.502 7.942", "Ir 10.853 6.288 10.154", "Ir 12.209 7.069 12.396", "Ir 13.571 7.999 14.581", "O 8.136 6.283 15.447"]}}, "guest_on_a_face_r2SCAN": {"face": "upper", "height_over_the_host's_outermost_atom_ang": 1.26, "neighbours_ang": "3 Ir at 2.044", "bader_charge_e": -0.81, "work_function_eV": {"upper_face": 5.81, "lower_face": 5.53}, "starts_on_the_coarser_mesh": [{"start": "one of the search's", "ended": "as the one given"}, {"start": "one of the search's", "energy_eV": 0.21, "face": "upper", "height_over_the_host's_outermost_atom_ang": 1.26, "neighbours_ang": "3 Ir at 2.037"}, {"start": "a shake of the best", "energy_eV": 0.0}], "structure": {"cell_ang": [[5.435, 0.0, 0.0], [2.718, 4.707, 0.0], [0.0, 0.0, 25.8]], "atoms_ang": ["Ir 1.357 0.783 6.304", "Ir 2.718 1.569 8.460", "Ir 4.078 2.354 10.680", "Ir 5.436 3.138 12.907", "Ir 6.790 3.920 15.137", "Ir 8.153 4.707 17.371", "Ir 9.479 5.472 19.575", "Ir 2.718 3.141 6.304", "Ir 4.078 3.922 8.468", "Ir 5.436 4.706 10.680", "Ir 6.795 5.492 12.907", "Ir 8.153 6.281 15.137", "Ir 9.510 7.062 17.335", "Ir 10.871 7.884 19.575", "Ir 4.079 0.783 6.304", "Ir 5.436 1.570 8.468", "Ir 6.794 2.354 10.680", "Ir 8.153 3.138 12.907", "Ir 9.517 3.920 15.137", "Ir 10.871 4.705 17.335", "Ir 12.263 5.472 19.575", "Ir 5.436 3.138 6.306", "Ir 6.793 3.922 8.468", "Ir 8.153 4.707 10.673", "Ir 9.512 5.492 12.907", "Ir 10.871 6.276 15.137", "Ir 12.232 7.062 17.335", "Ir 13.589 7.845 19.504", "O 2.718 1.569 20.837"]}}, "clean_slab_r2SCAN": {"work_function_eV": 5.52, "largest_move_from_the_crystal's_sites_ang": 0.06}, "rigid_opening_with_guests_r2SCAN": {"columns": ["opening_ang", "energy_J_per_m2", "traction_GPa"], "rows": ["0 | 0.0 | -0.58", "0.25 | 0.438 | 27.9", "0.36 | 0.759 | 29.8", "0.45 | 1.025 | 29.2", "0.65 | 1.568 | 24.7", "0.9 | 2.102 | 18.0", "1.4 | 2.746 | 8.7", "2.2 | 3.159 | 2.75", "apart | 3.338 | –"]}, "rigid_opening_clean_r2SCAN": {"columns": ["opening_ang", "energy_J_per_m2", "traction_GPa"], "rows": ["0 | 0.0 | 0.13", "0.25 | 0.559 | 36.9", "0.45 | 1.374 | 42.5", "0.65 | 2.193 | 38.8", "0.9 | 3.059 | 30.3", "1.4 | 4.162 | 15.0", "2.2 | 4.844 | 4.21", "apart | 5.117 | –"]}, "run_times": ["r²SCAN relaxation of the crystal, in VASP (1 atoms): 229 s on 16 vCPUs (AMD EPYC).", "a search of cuts and their faces on the learned potential PET-MAD (7 atoms): 72 s on 16 vCPUs (Intel Xeon).", "r²SCAN relaxation of a slab, in VASP (7 atoms): 129 s on 16 vCPUs (AMD EPYC).", "r²SCAN trial of moments, in VASP (7 atoms): 237 s on 16 vCPUs (Intel Xeon).", "r²SCAN relaxation of a slab, from a shake, in VASP (7 atoms): 463 s on 16 vCPUs (Intel Xeon).", "a search of faces in a wider cell on the learned potential PET-MAD (28 atoms): 228 s on 16 vCPUs (AMD EPYC).", "r²SCAN relaxation of a slab, in VASP, 3 runs (28 to 29 atoms): 318 to 1,215 s each on 32 vCPUs (AMD EPYC).", "r²SCAN trial of moments, in VASP (28 atoms): 802 s on 32 vCPUs (AMD EPYC).", "r²SCAN relaxation of a slab, from a shake, in VASP, 2 runs (28 to 29 atoms): 2,228 to 4,248 s each on 32 vCPUs (AMD EPYC).", "a search of a guest's sites on the learned potential PET-MAD (28 atoms): 84 s on 16 vCPUs (AMD EPYC).", "r²SCAN single point of the closed cell, in VASP, 3 runs (28 to 29 atoms): 291 to 852 s each on 32 vCPUs (AMD EPYC, Intel Xeon).", "r²SCAN single point of a slab, in VASP, 4 runs (28 to 29 atoms): 867 to 4,598 s each on 32 vCPUs (AMD EPYC, Intel Xeon).", "r²SCAN single point of a partly opened cut, in VASP, 13 runs (28 to 29 atoms): 610 to 1,535 s each on 32 vCPUs (AMD EPYC, Intel Xeon).", "PBEsol relaxation of the crystal, in VASP (1 atoms): 30 s on 16 vCPUs (AMD EPYC).", "PBEsol single point of the closed cell, in VASP, 2 runs (28 to 29 atoms): 295 to 504 s each on 32 vCPUs (AMD EPYC).", "PBEsol single point of a slab, in VASP, 4 runs (28 to 29 atoms): 320 to 441 s each on 32 vCPUs (AMD EPYC, Intel Xeon).", "PBEsol single point of a partly opened cut, in VASP, 2 runs (28 to 29 atoms): 283 to 465 s each on 32 vCPUs (AMD EPYC, Intel Xeon).", "RPBE relaxation of the crystal, in VASP (1 atoms): 33 s on 16 vCPUs (AMD EPYC).", "RPBE single point of the closed cell, in VASP, 2 runs (28 to 29 atoms): 279 to 346 s each on 32 vCPUs (AMD EPYC).", "RPBE single point of a slab, in VASP, 4 runs (28 to 29 atoms): 313 to 864 s each on 32 vCPUs (AMD EPYC, Intel Xeon).", "RPBE single point of a partly opened cut, in VASP, 2 runs (28 to 29 atoms): 409 to 412 s each on 32 vCPUs (AMD EPYC).", "r²SCAN+rVV10 single point of the closed cell, in VASP, 2 runs (28 to 29 atoms): 389 to 845 s each on 32 vCPUs (Intel Xeon).", "r²SCAN+rVV10 single point of a slab, in VASP, 4 runs (28 to 29 atoms): 865 to 1,079 s each on 32 vCPUs (AMD EPYC, Intel Xeon).", "r²SCAN+rVV10 single point of a partly opened cut, in VASP, 2 runs (28 to 29 atoms): 936 to 1,329 s each on 32 vCPUs (AMD EPYC, Intel Xeon).", "a search of a guest's sites under the faces on the learned potential PET-MAD (28 atoms): 36 s on 16 vCPUs (Intel Xeon).", "a search of a guest's sites in the crystal on the learned potential PET-MAD (28 atoms): 119 s on 16 vCPUs (Intel Xeon).", "r²SCAN relaxation of the crystal with its guest, in VASP (29 atoms): 1,135 s on 32 vCPUs (AMD EPYC).", "r²SCAN relaxation of the crystal with its guest, from a shake, in VASP (29 atoms): 2,688 s on 32 vCPUs (AMD EPYC)."]}